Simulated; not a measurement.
{"series": "Diffusion of Ta in place of Al, with one Al vacancy, along grain boundaries of Al3Sc (L12)", "what_changes": "the boundary", "about": "These values are gathered from the members' own records, and the series may have further members that aren't given here. A pair of members is compared in the methods that have both. The methods disagree on it if two put it in opposite orders, each by more than any stated margin, and it's otherwise too close to tell if one is within that margin. Signs are counted likewise. A percentage is null where the mean size is within the margin. Agreement between methods doesn't show that they're right.", "quantities": [{"quantity": "migration barrier in the easiest direction, in eV", "methods_and_checks": ["r²SCAN forms and saddles in the DFT code, from a learned potential's search, with the other methods as single points on those structures, scaled to their own lattices. They're at 0 K, with one defect in a small periodic cell. Each migration barrier counts from the lowest state in its own cell, so a boundary that binds the mover can have a higher one than the crystal and still carry more. A migration barrier leaves out the cost of forming the defect. Antisites weren't sought beside a guest, while one of the host's own defects stands for any small group that was found with that atom less or more. Too few measurements could be compared to pass or fail our migration barriers in conducting compounds. The mean error of r²SCAN was 1.56 eV for 3 loosely measured activation energies of guests in films of TiN (205% of their size, with all of ours too high). Such measurements disagree widely, and a film may have open gaps between its grains."], "members": [{"member": "Σ5 (210)[001] symmetric tilt boundary", "r²SCAN": 1.12, "PBEsol": 0.93, "RPBE": 0.89}, {"member": "Σ3 (112)[1-10] symmetric tilt boundary", "r²SCAN": 2.72, "PBEsol": 2.51, "RPBE": 2.36}, {"member": "Σ5 (310)[001] symmetric tilt boundary", "r²SCAN": 2.13, "PBEsol": 2.01, "RPBE": 1.95}], "agreement": {"margin": 0.05, "all methods": {"on_each_member's_sign": {"agree": 3, "disagree": 0}, "on_each_pair's_order": {"agree": 3, "disagree": 0}}, "PBEsol against r²SCAN": {"on_each_member's_sign": {"agree": 3, "disagree": 0}, "on_each_pair's_order": {"agree": 3, "disagree": 0}, "mean_difference": -0.173, "mean_absolute_difference_as_percent_of_the_mean_size": 8.7, "mean_absolute_difference_in_changes_between_members_as_percent_of_their_mean_size": 5.6}, "RPBE against r²SCAN": {"on_each_member's_sign": {"agree": 3, "disagree": 0}, "on_each_pair's_order": {"agree": 3, "disagree": 0}, "mean_difference": -0.257, "mean_absolute_difference_as_percent_of_the_mean_size": 12.9, "mean_absolute_difference_in_changes_between_members_as_percent_of_their_mean_size": 11.3}}}, {"quantity": "segregation energy of the lowest state, in eV (negative where it's bound)", "methods_and_checks": ["r²SCAN forms and saddles in the DFT code, from a learned potential's search, with the other methods as single points on those structures, scaled to their own lattices. They're at 0 K, with one defect in a small periodic cell. Each migration barrier counts from the lowest state in its own cell, so a boundary that binds the mover can have a higher one than the crystal and still carry more. A migration barrier leaves out the cost of forming the defect. Antisites weren't sought beside a guest, while one of the host's own defects stands for any small group that was found with that atom less or more. Too few measurements could be compared to pass or fail our migration barriers in conducting compounds. The mean error of r²SCAN was 1.56 eV for 3 loosely measured activation energies of guests in films of TiN (205% of their size, with all of ours too high). Such measurements disagree widely, and a film may have open gaps between its grains. "], "members": [{"member": "Σ5 (210)[001] symmetric tilt boundary", "r²SCAN": -1.32, "PBEsol": -1.32, "RPBE": -1.13}, {"member": "Σ3 (112)[1-10] symmetric tilt boundary", "r²SCAN": -1.76, "PBEsol": -1.48, "RPBE": -1.35}, {"member": "Σ5 (310)[001] symmetric tilt boundary", "r²SCAN": -2.54, "PBEsol": -2.43, "RPBE": -2.2}], "agreement": {"margin": 0.05, "all methods": {"on_each_member's_sign": {"agree": 3, "disagree": 0}, "on_each_pair's_order": {"agree": 3, "disagree": 0}}, "PBEsol against r²SCAN": {"on_each_member's_sign": {"agree": 3, "disagree": 0}, "on_each_pair's_order": {"agree": 3, "disagree": 0}, "mean_difference": 0.13, "mean_absolute_difference_as_percent_of_the_mean_size": 6.9, "mean_absolute_difference_in_changes_between_members_as_percent_of_their_mean_size": 23.0}, "RPBE against r²SCAN": {"on_each_member's_sign": {"agree": 3, "disagree": 0}, "on_each_pair's_order": {"agree": 3, "disagree": 0}, "mean_difference": 0.313, "mean_absolute_difference_as_percent_of_the_mean_size": 16.7, "mean_absolute_difference_in_changes_between_members_as_percent_of_their_mean_size": 18.0}}}, {"quantity": "migration barrier in the easiest direction less the perfect crystal's, in eV", "methods_and_checks": ["r²SCAN forms and saddles in the DFT code, from a learned potential's search, with the other methods as single points on those structures, scaled to their own lattices. They're at 0 K, with one defect in a small periodic cell. Each migration barrier counts from the lowest state in its own cell, so a boundary that binds the mover can have a higher one than the crystal and still carry more. A migration barrier leaves out the cost of forming the defect. Antisites weren't sought beside a guest, while one of the host's own defects stands for any small group that was found with that atom less or more. Too few measurements could be compared to pass or fail our migration barriers in conducting compounds. The mean error of r²SCAN was 1.56 eV for 3 loosely measured activation energies of guests in films of TiN (205% of their size, with all of ours too high). Such measurements disagree widely, and a film may have open gaps between its grains."], "members": [{"member": "Σ5 (210)[001] symmetric tilt boundary", "r²SCAN": -0.44, "PBEsol": -0.57, "RPBE": -0.63}, {"member": "Σ3 (112)[1-10] symmetric tilt boundary", "r²SCAN": 1.15, "PBEsol": 1.01, "RPBE": 0.84}, {"member": "Σ5 (310)[001] symmetric tilt boundary", "r²SCAN": 0.57, "PBEsol": 0.52, "RPBE": 0.43}], "agreement": {"margin": 0.05, "all methods": {"on_each_member's_sign": {"agree": 3, "disagree": 0}, "on_each_pair's_order": {"agree": 3, "disagree": 0}}, "PBEsol against r²SCAN": {"on_each_member's_sign": {"agree": 3, "disagree": 0}, "on_each_pair's_order": {"agree": 3, "disagree": 0}, "mean_difference": -0.107, "mean_absolute_difference_as_percent_of_the_mean_size": 14.8, "mean_absolute_difference_in_changes_between_members_as_percent_of_their_mean_size": 5.7}, "RPBE against r²SCAN": {"on_each_member's_sign": {"agree": 3, "disagree": 0}, "on_each_pair's_order": {"agree": 3, "disagree": 0}, "mean_difference": -0.213, "mean_absolute_difference_as_percent_of_the_mean_size": 29.6, "mean_absolute_difference_in_changes_between_members_as_percent_of_their_mean_size": 10.7}}}, {"quantity": "activation energy of that mover's dilute flux in the easiest direction less the perfect crystal's, in eV (with the segregation energy counted)", "methods_and_checks": ["r²SCAN forms and saddles in the DFT code, from a learned potential's search, with the other methods as single points on those structures, scaled to their own lattices. They're at 0 K, with one defect in a small periodic cell. Each migration barrier counts from the lowest state in its own cell, so a boundary that binds the mover can have a higher one than the crystal and still carry more. A migration barrier leaves out the cost of forming the defect. Antisites weren't sought beside a guest, while one of the host's own defects stands for any small group that was found with that atom less or more. Too few measurements could be compared to pass or fail our migration barriers in conducting compounds. The mean error of r²SCAN was 1.56 eV for 3 loosely measured activation energies of guests in films of TiN (205% of their size, with all of ours too high). Such measurements disagree widely, and a film may have open gaps between its grains. "], "members": [{"member": "Σ5 (210)[001] symmetric tilt boundary", "r²SCAN": -1.76, "PBEsol": -1.89, "RPBE": -1.76}, {"member": "Σ3 (112)[1-10] symmetric tilt boundary", "r²SCAN": -0.61, "PBEsol": -0.47, "RPBE": -0.51}, {"member": "Σ5 (310)[001] symmetric tilt boundary", "r²SCAN": -1.97, "PBEsol": -1.91, "RPBE": -1.77}], "agreement": {"margin": 0.05, "all methods": {"on_each_member's_sign": {"agree": 3, "disagree": 0}, "on_each_pair's_order": {"agree": 2, "disagree": 0, "too_close_to_tell": 1}}, "PBEsol against r²SCAN": {"on_each_member's_sign": {"agree": 3, "disagree": 0}, "on_each_pair's_order": {"agree": 2, "disagree": 0, "too_close_to_tell": 1}, "mean_difference": 0.0233, "mean_absolute_difference_as_percent_of_the_mean_size": 7.6, "mean_absolute_difference_in_changes_between_members_as_percent_of_their_mean_size": 19.9}, "RPBE against r²SCAN": {"on_each_member's_sign": {"agree": 3, "disagree": 0}, "on_each_pair's_order": {"agree": 2, "disagree": 0, "too_close_to_tell": 1}, "mean_difference": 0.1, "mean_absolute_difference_as_percent_of_the_mean_size": 6.9, "mean_absolute_difference_in_changes_between_members_as_percent_of_their_mean_size": 14.7}}}]}